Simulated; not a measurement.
{"formula": "Pd4Au7", "space_group": "P-1", "property": "Bader charges", "method": {"name": "r²SCAN, with Bader's analysis of the density", "program": "our DFT code", "known_error": "In our tests on over 100 crystals, our DFT code's and VASP's mean charges of an element differed by 0.01 e in the median, and by about 0.3 e at most, in perchlorates, where our DFT code's match a calculation with all the electrons."}, "notes": ["A Bader charge is not an oxidation state: in a salt it's usually smaller, and in an alloy it also counts how the atoms share the space.", "Our own script averages the atoms' charges, and gives any maximum of the density on a bond between two like atoms of a non-metal or metalloid to those atoms.", "Electrons between the atoms, as in an electride, count as an atom's unless the density has a maximum there.", "The values leave out spin–orbit coupling."], "structure": {"cell": {"a": 4.941, "b": 4.958, "c": 7.564, "alpha": 90.09, "beta": 83.92, "gamma": 80.43}, "sites": [["Pd", "2i", 0.1817, 0.6373, 0.2727], ["Pd", "2i", 0.456, 0.0922, 0.1816], ["Au", "1a", 0, 0, 0], ["Au", "2i", 0.0855, 0.8177, 0.6386], ["Au", "2i", 0.2772, 0.45, 0.9102], ["Au", "2i", 0.365, 0.2722, 0.5459]], "relaxed_in": "r²SCAN", "starting_structure": "a guess, made by putting other elements into another crystal's structure, and relaxing or resizing it with learned potentials"}, "values": {"mean_charges_e": {"Pd": 0.08, "Au": -0.05}, "mean_basin_volumes_Å3": {"Pd": 15.2, "Au": 17.2}}, "ground_state": {"method": "r²SCAN", "program": "our DFT code", "energy_above_hull_meV_per_atom": 0, "magnetic_order": "none"}, "run_times": {"this_property": ["Our DFT code, r²SCAN single point with Bader charges (11 atoms, 540 k-points): 32 s on 16 vCPUs (AMD EPYC)."]}}